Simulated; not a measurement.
{"formula": "LiHfAu", "space_group": "P4/nmm", "property": "orbital make-up of the electronic states", "method": {"name": "r²SCAN, with Löwdin's projections of the states", "program": "our DFT code", "known_error": "In our tests on 61 crystals, our DFT code and VASP agreed within 0.05 eV on a centre and 1 point on a share nine times in ten, but another choice of orbitals often changes a share by 10 to 60% of itself, and typically moves a centre by 0.1 eV, or by 0.3 for an early metal's d and 0.7 for a metal's p."}, "notes": ["Our DFT code projects the states on free atoms' orbitals, made orthogonal by Löwdin's method, and our own script averages over energy, so counts and shares are approximate.", "A shell's centre is the mean energy of the middle 80% of its filled states, over all its element's atoms, and its marks are the means around their 10% and 90% points. Its count includes its share of the bonds, so a formally empty shell has one too.", "Energies are from the Fermi level, and states are counted down to −12 eV, or −17 for Hf 5d. A shell may have gaps between its marks, so its centre is a mean and needn't be a level. Weight in a distant band can pull a mark far out, and the centre too.", "Densities of states are of both spins, and are converged to about 5%, except beside narrow peaks and in dips. Those at the Fermi level are averaged over about 0.1 eV, so beside a steep edge they take in its tail.", "These states are calculated without spin–orbit coupling, which would split Au 5d and Hf 5d."], "caution": "Some of these results are doubtful; see the notes after them.", "structure": {"origin_choice": 2, "cell": {"a": 3.333, "c": 9.563}, "sites": [["Li", "2c", 0.25, 0.25, 0.0718], ["Hf", "2c", 0.25, 0.25, 0.397], ["Au", "2c", 0.25, 0.25, 0.774]], "relaxed_in": "r²SCAN", "starting_structure": "a guess, made by putting other elements into another crystal's structure, and relaxing or resizing it with learned potentials"}, "values": {"filled_shells": {"Hf 5d": {"electrons_per_atom": 3.1, "centre_eV": -2.13, "lower_mark_eV": -5.6, "upper_mark_eV": -0.4}, "Au 5d": {"electrons_per_atom": 9.6, "centre_eV": -5.24, "lower_mark_eV": -6.0, "upper_mark_eV": -4.1}}, "states_at_the_fermi_level_per_eV_per_atom": 0.57, "mean_states_per_eV_per_atom_in_ranges_from_the_fermi_level": {"−1.5 to 0 eV": 0.55, "−0.3 to 0 eV": 0.54, "0 to 0.3 eV": 0.51, "0 to 1.5 eV": 0.42}, "shares_at_the_fermi_level_percent": {"Hf 5d": 46, "Au 5d": 3, "the rest": 51}, "states_at_the_fermi_level_per_eV_per_atom_of_its_element": {"Hf 5d": 0.79, "Au 5d": 0.056}}, "ground_state": {"method": "r²SCAN", "program": "our DFT code", "energy_above_hull_meV_per_atom": 0, "magnetic_order": "none"}, "notes_on_the_results": {"notes": ["Within 1.5 eV of the Fermi level the density of states, per eV and atom and averaged over about 0.1 eV, is highest (1.01) at −1.00 eV. It stays above half of that from −1.63 to −0.83 eV, which reaches beyond those 1.5 eV. Within 1.5 eV of the Fermi level it is lowest (0.30) at +0.95 eV.", "The rest of the states lies in shells that aren't named, such as most elements' outer s, or in no orbital, as between the atoms. At the Fermi level it is so large that the named shells are a poor description. Most metals' empty p shells aren't projected on, so their neighbours' counts and shares take in part of that weight."]}, "run_times": {"this_property": ["Our DFT code, r²SCAN single point with density of states (6 atoms, 484 k-points, 2,800-point k-mesh for the density of states): 53 s on 4 vCPUs (Intel Xeon)."]}}